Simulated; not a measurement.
{"formula": "NiTa4S8", "space_group": "P6_3/mmc", "property": "orbital make-up of the electronic states", "method": {"name": "r²SCAN, with Löwdin's projections of the states", "program": "our DFT code", "known_error": "In our tests on 61 crystals, our DFT code and VASP agreed within 0.05 eV on a centre and 1 point on a share nine times in ten, but another choice of orbitals often changes a share by 10 to 60% of itself, and typically moves a centre by 0.1 eV, or by 0.3 for an early metal's d and 0.7 for a metal's p."}, "notes": ["Our DFT code projects the states on free atoms' orbitals, made orthogonal by Löwdin's method, and our own script averages over energy, so counts and shares are approximate.", "A shell's centre is the mean energy of the middle 80% of its filled states, over all its element's atoms, and its marks are the means around their 10% and 90% points. Its count includes its share of the bonds, so a formally empty shell has one too.", "Energies are from the Fermi level, and states are counted down to −12 eV, or −17 for Ta 5d and S 3p. A shell may have gaps between its marks, so its centre is a mean and needn't be a level. Weight in a distant band can pull a mark far out, and the centre too.", "Densities of states are of both spins, and are converged to about 5%, except beside narrow peaks and in dips. Those at the Fermi level are averaged over about 0.1 eV, so beside a steep edge they take in its tail.", "The rest of the states lies in shells that aren't named, such as most elements' outer s, or in no orbital, as between the atoms. Most metals' empty p shells aren't projected on, so their neighbours' counts and shares take in part of that weight.", "These states are calculated without spin–orbit coupling, which would split Ta 5d.", "The remaining notes are on the crystal's structure and ground state.", "Without a U, r²SCAN can turn an insulating sulfide or selenide with moments into a metal, as r²SCAN did GaV₄S₈ in our tests, though most such metals had no gap in HSE06 either.", "r²SCAN can give a metal moments that are too large, or that the real one lacks, and can choose the wrong order."], "caution": "The crystal's structure or ground state is in some doubt; see the notes after the results.", "values": {"filled_shells": {"Ni 3d": {"electrons_per_atom": 8.5, "centre_eV": -2.92, "lower_mark_eV": -5.1, "upper_mark_eV": -1.5}, "Ta 5d": {"electrons_per_atom": 3.9, "centre_eV": null, "lower_mark_eV": null, "upper_mark_eV": -0.4}, "S 3p": {"electrons_per_atom": 4.5, "centre_eV": -3.94, "lower_mark_eV": -6.2, "upper_mark_eV": -1.8}}, "states_at_the_fermi_level_per_eV_per_atom": 0.27, "mean_states_per_eV_per_atom_in_ranges_from_the_fermi_level": {"−1.5 to 0 eV": 0.41, "−0.3 to 0 eV": 0.38, "0 to 0.3 eV": 0.24, "0 to 1.5 eV": 0.2}, "shares_at_the_fermi_level_percent": {"Ta 5d": 66, "S 3p": 20, "Ni 3d": 7, "the rest": 6}, "states_at_the_fermi_level_per_eV_per_atom_of_its_element": {"Ni 3d": 0.26, "Ta 5d": 0.58, "S 3p": 0.09}}, "structure": {"cell": {"a": 6.658, "c": 12.035}, "sites": [["Ni", "2a", 0, 0, 0], ["Ta", "2b", 0, 0, 0.25], ["Ta", "6h", 0.4929, 0.9858, 0.25], ["S", "4f", "1/3", "2/3", 0.117], ["S", "12k", 0.1672, 0.3344, 0.6216]], "relaxed_in": "r²SCAN", "starting_structure": "a guess, made by putting other elements into another crystal's structure, and relaxing or resizing it with learned potentials"}, "ground_state": {"method": "r²SCAN", "program": "our DFT code", "energy_above_hull_meV_per_atom": 0, "magnetic_order": "ferromagnetic"}, "notes_on_the_results": {"notes": ["Part of Ta 5d lies far down, among the s bands, which pull its lower mark down to −9.9 eV, and can pull its centre too, which comes out at −3.38 eV, so neither is given as a value.", "Within 1.5 eV of the Fermi level the density of states, per eV and atom and averaged over about 0.1 eV, is highest (0.73) at −0.45 eV. It stays above half of that from −0.78 to −0.12 eV. Within 1.5 eV of the Fermi level it is lowest (0.000) at the upper end of that range.", "The remaining notes are on the crystal's structure and ground state.", "Learned potentials relaxed some other structures of this formula and put them higher, and DFT didn't calculate them, so one may still be lower."]}, "run_times": {"this_property": ["Our DFT code, r²SCAN single point with density of states (26 atoms, 108 k-points, 864-point k-mesh for the density of states, spin-polarised): 1.9 min on 16 vCPUs (Intel Xeon)."]}}